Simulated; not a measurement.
{"series": "180° walls in monolayers of SnS's type, with Ge and S above, X and S below", "what_changes": "the element X", "about": "These values are gathered from the members' own records, and the series may have further members that aren't given here. A pair of members is compared in the methods that have both. The methods disagree on it if two put it in opposite orders, each by more than any stated margin, and it's otherwise too close to tell if one is within that margin. Signs are counted likewise. A percentage is null where the mean size is within the margin. Agreement between methods doesn't show that they're right.", "quantities": [{"quantity": "the lower wall's energy in the wider stripes, in meV/Å", "methods_and_checks": ["Plane-wave PAW DFT in VASP, for free-standing layers with static nuclei, each in its method's own structure. Each layer's type of structure is assumed, and it may never have been made in that form. These walls weren't checked against measurements."], "members": [{"member": "GeS", "r²SCAN+rVV10": 175.36, "PBEsol": 62.64, "LDA": 57.01}, {"member": "PbGeS₂ (Ge and S above, Pb and S below)", "r²SCAN+rVV10": 70.46, "PBEsol": 42.03, "LDA": 40.76}, {"member": "SnGeS₂ (Ge and S above, Sn and S below)", "r²SCAN+rVV10": 119.13, "PBEsol": 44.82, "LDA": 42.31}], "agreement": {"margin": 0.1, "all methods": {"on_each_member's_sign": {"agree": 3, "disagree": 0}, "on_each_pair's_order": {"agree": 3, "disagree": 0}}, "PBEsol against r²SCAN+rVV10": {"on_each_member's_sign": {"agree": 3, "disagree": 0}, "on_each_pair's_order": {"agree": 3, "disagree": 0}, "mean_difference": -71.8, "mean_absolute_difference_as_percent_of_the_mean_size": 59.0, "mean_absolute_difference_in_changes_between_members_as_percent_of_their_mean_size": 80.4}, "LDA against r²SCAN+rVV10": {"on_each_member's_sign": {"agree": 3, "disagree": 0}, "on_each_pair's_order": {"agree": 3, "disagree": 0}, "mean_difference": -75.0, "mean_absolute_difference_as_percent_of_the_mean_size": 61.6, "mean_absolute_difference_in_changes_between_members_as_percent_of_their_mean_size": 84.5}}}]}